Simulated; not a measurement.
{"material": "R-3m RbErO₂(10-14) on P2/c InNbO₄(110)", "family": "junctions of semiconductors and insulators", "design": {"substrate": "InNbO4", "film": "RbErO2", "fit": 1}, "method": "One abrupt interface between two stoichiometric slabs in vacuum, at 0 K, with the film strained to the substrate. Indices are on the axes of each space group's standard setting. Each crystal was relaxed beforehand in r²SCAN+rVV10 in VASP. The learned potential PET-MAD ranked its faces and endings, and with D3 chose the arrangement, and but for magnetic metals and some other magnets set the film's thinning and inner displacements and each slab's far face, which DFT holds as they are. r²SCAN+rVV10 in our DFT code (PAW, 480 eV, dipole correction) relaxed up to 6 Å on each side of the interface, and the same atoms of each slab alone, for up to three pairs of endings. The values are those of the pair with the highest work of separation less the cost of its two cuts, which is the potential's less what the bare slabs gain in DFT. Band edges are those of the unstrained bulk crystals in HSE06, plus any spin–orbit shift from r²SCAN in VASP, lined up by the atoms' potentials in each slab's middle, and followed to the interface along any field there.", "check_against_measurements": {"summary": "The valence offsets were compared with published measurements on 103 pairs, whatever face was measured, and the conduction offsets on 40, many of them derived from measured gaps. They were 0.91 and 0.93 eV off (root mean square). Half of the valence offsets were within 0.38 eV, but 19 missed by over 1 eV, and the worst by 3.9 eV. Sorted afterwards, those with a face that is said to be made neutral by a partly filled plane, or with a warning of a field, did no better than predicting no change, and those with a gap of over 6 eV were about 1.2 eV off. The work and the dipole are unchecked. About a fifth of the library was added after this comparison: most of its magnets, ordered alloys and semimetals, every crystal of over 24 atoms, and those with Pr, Nd or a noble gas.", "properties": {"valence offset": {"bar": "missed, with a mean error in a change of 0.92 eV, against a bar of 0.35 and 1.76 for predicting no change", "least_change_taken_as_resolved": "0.95 eV"}, "conduction offset": {"bar": "missed, with a mean error in a change of 0.70 eV, against a bar of 0.35 and 1.42 for predicting no change", "least_change_taken_as_resolved": "0.95 eV"}}}, "known_limit": "Where our DFT code holds a lanthanide's 4f shell in the core, it uses pslibrary's PAW files with an added f projector. That projector was set by agreement with VASP, so a repeat in VASP isn't wholly independent.", "warnings": ["The 4f electrons of Er are held in the core, as for a trivalent atom, by pslibrary's PAW files with an added f projector that was set by agreement with VASP.", "Nothing tests how far the two crystals would react in time, or whether this interface could be grown. Other faces, endings or oxygen contents can give very different values."], "substrate": {"formula": "InNbO4", "space_group": "P2/c", "lattice_lengths_A": [4.849, 5.783, 5.146], "face": "(110)", "cells_in_the_ending": 1, "outer_planes_before_relaxing": "InNbO₂, O₂ at 0.8 Å, O₂ at 2.0 Å, InNbO₂ at 2.7 Å", "on_the_relaxed_bare_face": "each element's outermost atom lies at a depth of 0.0 Å for O, 0.6 Å for In and 0.7 Å for Nb", "hse06_gap_eV": 4.87, "r2scan_rvv10_gap_without_spin_orbit_coupling_eV": 3.82, "spin_orbit_coupling_included": true, "bare_ionisation_energy_eV": 8.07, "bare_electron_affinity_eV": 3.2}, "film": {"formula": "RbErO2", "space_group": "R-3m", "lattice_lengths_A": [3.425, 3.425, 19.4], "face": "(10-14)", "cells_in_the_ending": 1, "outer_planes_before_relaxing": "RbErO, O at 0.5 Å, RbErO at 2.7 Å", "on_the_relaxed_bare_face": "each element's outermost atom lies at a depth of 0.0 Å for Rb, 0.3 Å for O and 0.5 Å for Er", "note": "The lattice lengths are the unstrained crystal's, and the bare levels the strained film's.", "hse06_gap_eV": 5.09, "r2scan_rvv10_gap_without_spin_orbit_coupling_eV": 4.09, "spin_orbit_coupling_included": true, "bare_ionisation_energy_eV": 4.7, "bare_electron_affinity_eV": -0.39}, "fit": "3 cells of RbErO₂(10-14) on 2 of InNbO₄(110), with [20-2-1] along [1-10], in 77.7 Å² and 216 atoms; the film is strained by +0.5% and −0.8% in the plane and +0.3% along its normal", "values": {"valence_offset_eV": 1.27, "conduction_offset_eV": 1.49, "work_of_separation_J_per_m2": 1.27, "shortest_distance_across_A": 2.06, "interface_dipole_eV": -2.1, "alignment": "staggered (type II), with the lower conduction edge in InNbO₄ and the higher valence edge in RbErO₂"}, "standard_errors": {}, "definitions": {"valence_offset_eV": "The film's valence edge less the substrate's.", "conduction_offset_eV": "The film's conduction edge less the substrate's.", "work_of_separation_J_per_m2": "The energy to part the interface into two relaxed slabs, with the film still strained.", "shortest_distance_across_A": "The shortest distance between an atom of the substrate and one of the film.", "interface_dipole_eV": "How far joining raises the film's levels against the substrate's, from where a common vacuum level puts them."}, "search": ["the learned potential PET-MAD, with D3's dispersion, relaxed 32 placings, and has a work of separation of 1.30 J/m² for this one", "InNbO₄ ends, before relaxing and in one cell of its face, in InNbO₂, O₂ at 0.8 Å, O₂ at 2.0 Å, InNbO₂ at 2.7 Å", "RbErO₂ ends, before relaxing and in one cell of its face, in RbErO, O at 0.5 Å, RbErO at 2.7 Å", "the potential has no spin, and was given Y in place of Er"], "other_endings": [], "bonding": "shortest distance across 2.06 Å (O–In, the film's atom first); contacts within 1.17 times their covalent radii and 0.7 Å of both atoms' shortest: O–In 2.6 per nm² at 2.06–2.12 Å, Er–O 2.6 per nm² at 2.32–2.35 Å, Rb–O 9.0 per nm² at 2.55–3.23 Å", "structure": {"cell_A": [[-0.087, 7.547, 0.0], [-10.293, 0.0, 0.0], [0.0, 0.0, 53.76]], "symbols": "O O Nb In O O O O In Nb O O O O Nb In O O O O In Nb O O O O Nb In O O O O In Nb O O O O Nb In O O O O In Nb O O O O Nb In O O O O In Nb O O O O Nb In O O O O In Nb O O O O Nb In O O O O In Nb O O O O Nb In O O O O In Nb O O O O Nb In O O O O In Nb O O O O Nb In O O O O In Nb O O O Rb Er O O Rb Er O O Rb Er O O Rb Er O O Rb Er O O Rb Er O O Rb Er O O Rb Er O O Rb Er O O Rb Er O O Rb Er O O Rb Er O O Rb Er O O Rb Er O O Rb Er O O Rb Er O O Rb Er O O Rb Er O O Rb Er O O Rb Er O O Rb Er O O Rb Er O O Rb Er O O Rb Er O", "substrate_atoms": 120, "positions_from_the_learned_potential_A": [[-3.39, 4.56, 7.42], [-3.86, 1.05, 7.36], [-3.87, 2.82, 8.07], [-3.61, 6.58, 7.99], [-0.44, 3.19, 8.47], [-1.75, 7.21, 8.61], [-3.0, 2.55, 9.7], [-4.62, 6.24, 9.79], [-1.17, 3.42, 10.41], [-1.14, 7.19, 10.33], [-0.33, 1.37, 10.59], [-2.09, 5.29, 10.62], [-2.71, 0.0, 11.41], [-4.52, 3.93, 11.47], [-3.73, 5.63, 11.68], [-3.72, 1.82, 11.7], [-0.2, 6.62, 12.2], [-1.95, 2.85, 12.37], [-2.97, 5.52, 13.4], [-4.68, 1.75, 13.56], [-1.2, 6.56, 14.06], [-1.16, 2.77, 14.07], [-0.4, 4.48, 14.28], [-2.11, 0.85, 14.31], [-2.78, 3.1, 15.16], [-4.57, 7.02, 15.19], [-3.73, 1.18, 15.4], [-3.77, 4.94, 15.41], [-0.2, 2.2, 15.92], [-2.0, 5.98, 16.07], [-2.97, 1.09, 17.12], [-4.77, 4.87, 17.27], [-1.2, 2.12, 17.78], [-1.24, 5.88, 17.79], [-0.4, 0.05, 17.99], [-2.2, 3.97, 18.03], [-2.86, 6.21, 18.88], [-4.57, 2.59, 18.91], [-3.82, 4.3, 19.12], [-3.77, 0.51, 19.13], [-0.29, 5.31, 19.63], [-2.0, 1.55, 19.78], [-3.07, 4.23, 20.84], [-4.77, 0.42, 21.05], [-1.3, 5.26, 21.45], [-1.27, 1.41, 21.51], [-0.5, 3.14, 21.7], [-2.29, 7.09, 21.8], [-2.89, 1.79, 22.6], [-4.65, 5.72, 22.75], [-3.86, 7.46, 23.0], [-3.85, 3.64, 22.82], [-0.31, 0.87, 23.43], [-2.05, 4.58, 23.41], [-3.01, 7.44, 24.62], [-4.63, 3.66, 24.81], [-0.99, 0.55, 25.4], [-1.04, 4.25, 24.95], [-1.02, 5.88, 25.83], [-1.69, 2.71, 25.78], [-8.54, 4.56, 7.42], [-9.01, 1.05, 7.36], [-9.02, 2.82, 8.07], [-8.75, 6.58, 7.99], [-5.59, 3.19, 8.47], [-6.89, 7.21, 8.61], [-8.15, 2.55, 9.7], [-9.77, 6.24, 9.79], [-6.31, 3.42, 10.41], [-6.29, 7.19, 10.33], [-5.48, 1.37, 10.59], [-7.24, 5.29, 10.62], [-7.85, 0.0, 11.41], [-9.66, 3.93, 11.47], [-8.87, 5.63, 11.68], [-8.86, 1.82, 11.7], [-5.34, 6.62, 12.2], [-7.1, 2.85, 12.37], [-8.12, 5.52, 13.4], [-9.83, 1.75, 13.56], [-6.35, 6.56, 14.06], [-6.3, 2.77, 14.07], [-5.55, 4.48, 14.28], [-7.26, 0.85, 14.31], [-7.92, 3.1, 15.16], [-9.72, 7.02, 15.19], [-8.88, 1.18, 15.4], [-8.92, 4.94, 15.41], [-5.35, 2.2, 15.92], [-7.15, 5.98, 16.07], [-8.12, 1.09, 17.12], [-9.92, 4.87, 17.27], [-6.35, 2.12, 17.78], [-6.39, 5.88, 17.79], [-5.55, 0.05, 17.99], [-7.34, 3.97, 18.03], [-8.01, 6.21, 18.88], [-9.72, 2.59, 18.91], [-8.96, 4.3, 19.12], [-8.92, 0.51, 19.13], [-5.44, 5.31, 19.63], [-7.15, 1.55, 19.78], [-8.13, 4.23, 20.8], [-9.93, 0.46, 21.0], [-6.35, 5.29, 21.47], [-6.38, 1.41, 21.49], [-5.6, 3.11, 21.75], [-7.41, 7.07, 21.78], [-8.0, 1.76, 22.59], [-9.84, 5.71, 22.6], [-9.06, 7.41, 22.85], [-8.97, 3.6, 22.66], [-5.46, 0.81, 23.55], [-7.2, 4.58, 23.31], [-8.46, 7.34, 24.59], [-9.61, 3.81, 24.64], [-6.58, 0.56, 25.31], [-6.39, 4.2, 24.92], [-6.4, 5.85, 25.71], [-7.27, 2.72, 25.65], [-1.33, 6.86, 46.09], [-9.88, 1.65, 46.4], [-9.91, 5.47, 45.81], [-8.19, 3.91, 45.7], [-9.91, 5.31, 43.63], [-1.29, 0.11, 43.42], [-1.33, 3.76, 43.42], [-9.9, 2.32, 43.13], [-1.33, 3.74, 41.07], [-9.94, 6.04, 40.81], [-9.9, 2.27, 40.81], [-8.18, 0.79, 40.55], [-9.89, 2.2, 38.53], [-1.35, 4.5, 38.27], [-1.3, 0.73, 38.27], [-9.96, 6.8, 38.02], [-1.29, 0.66, 36.0], [-9.91, 2.96, 35.74], [-9.95, 6.73, 35.74], [-8.23, 5.26, 35.48], [-9.94, 6.67, 33.46], [-1.31, 1.42, 33.2], [-1.35, 5.19, 33.2], [-9.93, 3.72, 32.94], [-1.34, 5.16, 30.94], [-9.85, 7.44, 30.65], [-9.9, 3.68, 30.59], [-8.21, 2.14, 30.12], [-9.93, 3.7, 28.32], [-1.34, 6.05, 28.38], [-1.42, 2.28, 28.07], [-10.13, 0.9, 27.13], [-8.2, 6.86, 46.09], [-6.45, 1.65, 46.4], [-6.48, 5.47, 45.81], [-4.76, 3.91, 45.7], [-6.48, 5.31, 43.63], [-8.15, 0.11, 43.42], [-8.19, 3.76, 43.42], [-6.47, 2.32, 43.13], [-8.19, 3.74, 41.07], [-6.51, 6.04, 40.81], [-6.47, 2.27, 40.81], [-4.75, 0.79, 40.55], [-6.46, 2.2, 38.53], [-8.21, 4.5, 38.27], [-8.17, 0.73, 38.27], [-6.53, 6.8, 38.02], [-8.15, 0.66, 36.0], [-6.48, 2.96, 35.74], [-6.52, 6.73, 35.74], [-4.8, 5.26, 35.48], [-6.51, 6.67, 33.46], [-8.17, 1.42, 33.2], [-8.22, 5.19, 33.2], [-6.49, 3.72, 32.94], [-8.23, 5.16, 30.91], [-6.48, 7.2, 29.98], [-6.51, 3.7, 30.54], [-4.8, 2.18, 30.25], [-6.5, 3.67, 28.3], [-8.64, 5.96, 27.13], [-8.21, 2.37, 27.82], [-6.44, 0.79, 27.36], [-4.76, 6.86, 46.09], [-3.02, 1.65, 46.4], [-3.05, 5.47, 45.81], [-1.33, 3.91, 45.7], [-3.05, 5.31, 43.63], [-4.72, 0.11, 43.42], [-4.76, 3.76, 43.42], [-3.04, 2.32, 43.13], [-4.76, 3.74, 41.07], [-3.08, 6.04, 40.81], [-3.04, 2.27, 40.81], [-1.31, 0.79, 40.55], [-3.03, 2.2, 38.53], [-4.78, 4.5, 38.27], [-4.73, 0.73, 38.27], [-3.1, 6.8, 38.02], [-4.72, 0.66, 36.0], [-3.04, 2.96, 35.74], [-3.09, 6.73, 35.74], [-1.37, 5.26, 35.48], [-3.08, 6.67, 33.46], [-4.74, 1.42, 33.2], [-4.79, 5.19, 33.2], [-3.06, 3.72, 32.94], [-4.79, 5.14, 30.94], [-3.21, 7.47, 30.59], [-3.08, 3.72, 30.63], [-1.32, 2.19, 30.35], [-3.08, 3.75, 28.39], [-4.05, 5.99, 26.86], [-4.71, 2.26, 28.04], [-3.05, 0.82, 27.95]], "relaxed_positions_A": [[-3.39, 4.56, 7.42], [-3.86, 1.05, 7.36], [-3.87, 2.82, 8.07], [-3.61, 6.58, 7.99], [-0.44, 3.19, 8.47], [-1.75, 7.21, 8.61], [-3.0, 2.55, 9.7], [-4.62, 6.24, 9.79], [-1.17, 3.42, 10.41], [-1.14, 7.19, 10.33], [-0.33, 1.37, 10.59], [-2.09, 5.29, 10.62], [-2.71, 0.0, 11.41], [-4.52, 3.93, 11.47], [-3.73, 5.63, 11.68], [-3.72, 1.82, 11.7], [-0.2, 6.62, 12.2], [-1.95, 2.85, 12.37], [-2.97, 5.52, 13.4], [-4.68, 1.75, 13.56], [-1.2, 6.56, 14.06], [-1.16, 2.77, 14.07], [-0.4, 4.48, 14.28], [-2.11, 0.85, 14.31], [-2.78, 3.1, 15.16], [-4.57, 7.02, 15.19], [-3.73, 1.18, 15.4], [-3.77, 4.94, 15.41], [-0.2, 2.2, 15.92], [-2.0, 5.98, 16.07], [-2.97, 1.09, 17.12], [-4.77, 4.87, 17.27], [-1.2, 2.12, 17.78], [-1.24, 5.88, 17.79], [-0.4, 0.05, 17.99], [-2.2, 3.97, 18.03], [-2.86, 6.21, 18.88], [-4.57, 2.59, 18.91], [-3.82, 4.3, 19.12], [-3.77, 0.51, 19.13], [-0.29, 5.31, 19.63], [-2.0, 1.55, 19.78], [-3.08, 4.22, 20.83], [-4.78, 0.4, 21.04], [-1.3, 5.25, 21.47], [-1.27, 1.41, 21.52], [-0.5, 3.13, 21.69], [-2.29, 7.08, 21.79], [-2.9, 1.79, 22.6], [-4.64, 5.71, 22.75], [-3.86, 7.45, 23.01], [-3.86, 3.63, 22.86], [-0.32, 0.87, 23.42], [-2.06, 4.57, 23.42], [-3.02, 7.44, 24.62], [-4.68, 3.63, 24.83], [-1.02, 0.57, 25.42], [-1.03, 4.27, 24.95], [-0.98, 5.92, 25.79], [-1.69, 2.73, 25.77], [-8.54, 4.56, 7.42], [-9.01, 1.05, 7.36], [-9.02, 2.82, 8.07], [-8.75, 6.58, 7.99], [-5.59, 3.19, 8.47], [-6.89, 7.21, 8.61], [-8.15, 2.55, 9.7], [-9.77, 6.24, 9.79], [-6.31, 3.42, 10.41], [-6.29, 7.19, 10.33], [-5.48, 1.37, 10.59], [-7.24, 5.29, 10.62], [-7.85, 0.0, 11.41], [-9.66, 3.93, 11.47], [-8.87, 5.63, 11.68], [-8.86, 1.82, 11.7], [-5.34, 6.62, 12.2], [-7.1, 2.85, 12.37], [-8.12, 5.52, 13.4], [-9.83, 1.75, 13.56], [-6.35, 6.56, 14.06], [-6.3, 2.77, 14.07], [-5.55, 4.48, 14.28], [-7.26, 0.85, 14.31], [-7.92, 3.1, 15.16], [-9.72, 7.02, 15.19], [-8.88, 1.18, 15.4], [-8.92, 4.94, 15.41], [-5.35, 2.2, 15.92], [-7.15, 5.98, 16.07], [-8.12, 1.09, 17.12], [-9.92, 4.87, 17.27], [-6.35, 2.12, 17.78], [-6.39, 5.88, 17.79], [-5.55, 0.05, 17.99], [-7.34, 3.97, 18.03], [-8.01, 6.21, 18.88], [-9.72, 2.59, 18.91], [-8.96, 4.3, 19.12], [-8.92, 0.51, 19.13], [-5.44, 5.31, 19.63], [-7.15, 1.55, 19.78], [-8.13, 4.22, 20.79], [-9.94, 0.45, 20.99], [-6.35, 5.28, 21.49], [-6.38, 1.4, 21.5], [-5.6, 3.1, 21.73], [-7.41, 7.07, 21.78], [-8.0, 1.75, 22.58], [-9.84, 5.7, 22.61], [-9.07, 7.42, 22.86], [-8.97, 3.6, 22.67], [-5.46, 0.81, 23.53], [-7.19, 4.56, 23.33], [-8.47, 7.35, 24.59], [-9.61, 3.79, 24.64], [-6.58, 0.56, 25.32], [-6.43, 4.18, 24.98], [-6.43, 5.87, 25.72], [-7.34, 2.68, 25.62], [-1.3, 6.9, 45.91], [-9.85, 1.69, 46.22], [-9.88, 5.51, 45.64], [-8.16, 3.94, 45.52], [-9.88, 5.34, 43.46], [-1.26, 0.14, 43.25], [-1.3, 3.8, 43.24], [-9.87, 2.35, 42.95], [-1.3, 3.78, 40.9], [-9.91, 6.08, 40.64], [-9.87, 2.3, 40.64], [-8.15, 0.83, 40.38], [-9.86, 2.24, 38.36], [-1.32, 4.54, 38.1], [-1.27, 0.76, 38.1], [-9.93, 6.83, 37.84], [-1.26, 0.7, 35.82], [-9.88, 3.0, 35.56], [-9.92, 6.77, 35.56], [-8.2, 5.29, 35.3], [-9.91, 6.7, 33.28], [-1.28, 1.45, 33.02], [-1.32, 5.23, 33.02], [-9.89, 3.75, 32.76], [-1.31, 5.16, 30.79], [-9.84, 7.47, 30.53], [-9.87, 3.71, 30.49], [-8.17, 2.21, 30.02], [-9.9, 3.71, 28.23], [-1.36, 6.06, 28.31], [-1.39, 2.32, 28.03], [-10.11, 0.93, 27.13], [-8.16, 6.9, 45.91], [-6.42, 1.69, 46.22], [-6.45, 5.51, 45.64], [-4.73, 3.94, 45.52], [-6.45, 5.34, 43.46], [-8.12, 0.14, 43.25], [-8.16, 3.8, 43.24], [-6.44, 2.35, 42.95], [-8.16, 3.78, 40.9], [-6.48, 6.08, 40.64], [-6.44, 2.3, 40.64], [-4.72, 0.83, 40.38], [-6.43, 2.24, 38.36], [-8.18, 4.54, 38.1], [-8.13, 0.76, 38.1], [-6.5, 6.83, 37.84], [-8.12, 0.7, 35.82], [-6.45, 3.0, 35.56], [-6.49, 6.77, 35.56], [-4.77, 5.29, 35.3], [-6.48, 6.7, 33.28], [-8.14, 1.45, 33.02], [-8.19, 5.23, 33.02], [-6.46, 3.75, 32.76], [-8.2, 5.17, 30.75], [-6.47, 7.29, 30.02], [-6.47, 3.75, 30.43], [-4.77, 2.23, 30.14], [-6.46, 3.69, 28.18], [-8.62, 6.0, 27.22], [-8.19, 2.39, 27.8], [-6.38, 0.82, 27.36], [-4.73, 6.9, 45.91], [-2.99, 1.69, 46.22], [-3.02, 5.51, 45.64], [-1.3, 3.94, 45.52], [-3.02, 5.34, 43.46], [-4.69, 0.14, 43.25], [-4.73, 3.8, 43.24], [-3.01, 2.35, 42.95], [-4.73, 3.78, 40.9], [-3.05, 6.08, 40.64], [-3.01, 2.3, 40.64], [-1.28, 0.83, 40.38], [-3.0, 2.24, 38.36], [-4.75, 4.54, 38.1], [-4.7, 0.76, 38.1], [-3.07, 6.83, 37.84], [-4.69, 0.7, 35.82], [-3.01, 3.0, 35.56], [-3.06, 6.77, 35.56], [-1.34, 5.29, 35.3], [-3.05, 6.7, 33.28], [-4.71, 1.45, 33.02], [-4.76, 5.23, 33.02], [-3.03, 3.75, 32.76], [-4.75, 5.16, 30.77], [-3.17, 7.5, 30.51], [-3.05, 3.74, 30.53], [-1.29, 2.23, 30.25], [-3.05, 3.75, 28.3], [-4.16, 5.99, 26.97], [-4.67, 2.28, 28.0], [-3.0, 0.85, 27.84]], "largest_force_eV_per_A": 0.056}, "run_times": ["structure search with the learned potential PET-MAD and D3 (216 atoms): 642 s on 16 vCPUs (AMD EPYC).", "r²SCAN+rVV10 potentials and edges of a bulk crystal in our DFT code, 2 runs (4 to 12 atoms): 5 to 7 s each on 16 vCPUs (AMD EPYC).", "HSE06 band edges of a bulk crystal in our DFT code (12 atoms): 10 s on 16 vCPUs (AMD EPYC).", "HSE06 band edges of a bulk crystal in our DFT code (4 atoms): 30 s on 16 vCPUs (Intel Xeon).", "r²SCAN+rVV10 relaxation of a slab in our DFT code, 3 runs (96 to 216 atoms): 70 to 1,259 s each on 16 vCPUs (Intel Xeon).", "r²SCAN+rVV10 single point of a slab in our DFT code, 3 runs (96 to 216 atoms): 85 to 559 s each on 16 vCPUs (Intel Xeon)."]}